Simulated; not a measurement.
{"formula": "Sr2Pd6Si", "space_group": "R-3m", "property": "plasma frequency and Fermi velocity", "method": {"name": "r²SCAN", "program": "The DFT code and BoltzTraP2 26.3.1", "known_error": "In our tests on 28 metals, its plasma frequencies missed the measured ones by 13% in the median and were mostly too high, most of all in the magnets Fe and FeSn, at 1.7 and 2.6 times the measured."}, "notes": ["BoltzTraP2 interpolated the bands from 1024 irreducible k-points. The sums over the Fermi surface are at 300 K, without spin–orbit coupling. The plasma frequency is Drude's, unscreened. All electrons are taken to have one mean free path λ, which isn't calculated. Correlations that make electrons heavier are left out."], "values": {"plasma_frequency_eV": 3.38, "rms_fermi_velocity_1e5_m_per_s": 6.04, "resistivity_times_mean_free_path_1e-16_ohm_m2": 28.0, "lowest_plasma_frequency_eV": 3.32, "highest_plasma_frequency_eV": 3.5, "resistivity_times_mean_free_path_along_best_axis_1e-16_ohm_m2": 26.7, "resistivity_times_mean_free_path_along_worst_axis_1e-16_ohm_m2": 28.8}, "structure": {"cell": {"a": 5.903, "c": 16.602}, "sites": [["Sr", "6c", 0, 0, 0.2677], ["Pd", "18h", 0.1646, 0.8354, 0.5668], ["Si", "3a", 0, 0, 0]], "relaxed_in": "r²SCAN", "starting_structure": "a guess, made by putting other elements into another crystal's structure, and relaxing or resizing it with learned potentials"}, "ground_state": {"method": "r²SCAN", "program": "dft", "energy_above_hull_meV_per_atom": 0, "magnetic_order": "none"}, "notes_on_the_results": {"notes": ["The plasma frequency is 3.32 eV in the ab plane and 3.50 along c, with a root mean square of 3.38. On their own k-mesh, these sums have 0.22 states per eV and atom at the Fermi level.", "The resistivity times λ is 28.8 × 10⁻¹⁶ Ω m² in the ab plane and 26.7 along c, with a harmonic mean of 28.0."]}, "run_times": {"this_property": ["r²SCAN single point with band energies (9 atoms, 320 k-points, bands at 55 k-points): 14 s on 4 vCPUs (AMD EPYC).", "r²SCAN single point with band energies, 6 runs (9 atoms, 320 k-points): from 11 s (bands at 146 k-points) to 38 s (bands at 1,024 k-points) on 16 vCPUs (AMD EPYC), summing to 2.1 min.", "BoltzTraP2, band interpolation and Boltzmann transport, 4 runs (9 atoms): from 4 s (3 bands, 55 irreducible k-points) to 12 s (4 bands, 1,024 irreducible k-points) on 4 vCPUs (Intel Xeon), summing to 26 s.", "Together these used 36 vCPU-minutes."]}}